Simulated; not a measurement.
{"series": "Paramagnetic C on a cation's site, where that cation's formal charge and the defect's charge add to +5, with S = 1/2", "what_changes": "the host or the site, and with them perhaps the atom that holds the spin", "about": "These values are gathered from the members' own records, and the series may have further members that aren't given here. A pair of members is compared in the methods that have both. The methods disagree on it if two put it in opposite orders, each by more than any stated margin, and it's otherwise too close to tell if one is within that margin. Signs are counted likewise. A percentage is null where the mean size is within the margin. Agreement between methods doesn't show that they're right.", "quantities": [{"quantity": "the isotropic hyperfine coupling of ¹³C, in MHz", "methods_and_checks": ["These are calculated by DFT in VASP, in HSE06, a dielectric-dependent PBE0, r²SCAN and PBEsol, all at HSE06's static structure, with no spin–orbit coupling. Even in the hybrids, a small isotropic part can be off by tens of per cent or more for that reason, as each record's tests on radicals show. Each cell has one k-point. For the same spin density a coupling goes as 1/S. Against measured couplings, HSE06's median error in size was 7% for nuclei other than transition-metal guests' own, which passed our check, and 39% for those, which missed it: d³ and d⁵ ions were too small, and the d⁷ and d⁸ ions of Co, Ni and Cu too large."], "members": [{"member": "C_Al(+2) in wurtzite AlN", "HSE06": 2.28, "DD-PBE0": 2.36, "r²SCAN": 2.11, "PBEsol": 2.54}, {"member": "C_Al(+2) in α-Al₂O₃", "HSE06": -0.1, "DD-PBE0": -0.09, "r²SCAN": -0.07, "PBEsol": -0.33}, {"member": "C_Si(+1) in α-quartz SiO₂", "HSE06": 0.09, "DD-PBE0": 0.14, "r²SCAN": 0.08, "PBEsol": -0.09}, {"member": "C_Si(+1) in β-Si₃N₄", "HSE06": 0.31, "DD-PBE0": 0.3, "r²SCAN": 0.31, "PBEsol": 0.14}], "agreement": {"margin": 1.0, "all methods": {"on_each_member's_sign": {"agree": 1, "disagree": 0, "too_close_to_tell": 3}, "on_each_pair's_order": {"agree": 3, "disagree": 0, "too_close_to_tell": 3}}, "DD-PBE0 against HSE06": {"on_each_member's_sign": {"agree": 1, "disagree": 0, "too_close_to_tell": 3}, "on_each_pair's_order": {"agree": 3, "disagree": 0, "too_close_to_tell": 3}, "mean_difference": 0.0325, "mean_absolute_difference_as_percent_of_the_mean_size": null, "mean_absolute_difference_in_changes_between_members_as_percent_of_their_mean_size": 4.2}, "r²SCAN against HSE06": {"on_each_member's_sign": {"agree": 1, "disagree": 0, "too_close_to_tell": 3}, "on_each_pair's_order": {"agree": 3, "disagree": 0, "too_close_to_tell": 3}, "mean_difference": -0.0375, "mean_absolute_difference_as_percent_of_the_mean_size": null, "mean_absolute_difference_in_changes_between_members_as_percent_of_their_mean_size": 8.3}, "PBEsol against HSE06": {"on_each_member's_sign": {"agree": 1, "disagree": 0, "too_close_to_tell": 3}, "on_each_pair's_order": {"agree": 3, "disagree": 0, "too_close_to_tell": 3}, "mean_difference": -0.08, "mean_absolute_difference_as_percent_of_the_mean_size": null, "mean_absolute_difference_in_changes_between_members_as_percent_of_their_mean_size": 20.1}}}, {"quantity": "the net spin in the space that is nearer to the guest than to any other atom, in electrons", "methods_and_checks": ["These are calculated by DFT in VASP, in HSE06, a dielectric-dependent PBE0, r²SCAN and PBEsol, all at HSE06's static structure, with no spin–orbit coupling. Even in the hybrids, a small isotropic part can be off by tens of per cent or more for that reason, as each record's tests on radicals show. Each cell has one k-point. For the same spin density a coupling goes as 1/S. Against measured couplings, HSE06's median error in size was 7% for nuclei other than transition-metal guests' own, which passed our check, and 39% for those, which missed it: d³ and d⁵ ions were too small, and the d⁷ and d⁸ ions of Co, Ni and Cu too large."], "members": [{"member": "C_Al(+2) in wurtzite AlN", "HSE06": 0.004, "DD-PBE0": 0.004, "r²SCAN": 0.002, "PBEsol": 0.006}, {"member": "C_Al(+2) in α-Al₂O₃", "HSE06": 0.0, "DD-PBE0": 0.0, "r²SCAN": 0.0, "PBEsol": 0.0}, {"member": "C_Si(+1) in α-quartz SiO₂", "HSE06": -0.001, "DD-PBE0": -0.001, "r²SCAN": -0.001, "PBEsol": -0.001}, {"member": "C_Si(+1) in β-Si₃N₄", "HSE06": -0.001, "DD-PBE0": -0.001, "r²SCAN": -0.002, "PBEsol": -0.002}], "agreement": {"margin": 0.02, "all methods": {"on_each_member's_sign": {"agree": 0, "disagree": 0, "too_close_to_tell": 4}, "on_each_pair's_order": {"agree": 0, "disagree": 0, "too_close_to_tell": 6}}, "DD-PBE0 against HSE06": {"on_each_member's_sign": {"agree": 0, "disagree": 0, "too_close_to_tell": 4}, "on_each_pair's_order": {"agree": 0, "disagree": 0, "too_close_to_tell": 6}, "mean_difference": 0.0, "mean_absolute_difference_as_percent_of_the_mean_size": null, "mean_absolute_difference_in_changes_between_members_as_percent_of_their_mean_size": null}, "r²SCAN against HSE06": {"on_each_member's_sign": {"agree": 0, "disagree": 0, "too_close_to_tell": 4}, "on_each_pair's_order": {"agree": 0, "disagree": 0, "too_close_to_tell": 6}, "mean_difference": -0.00075, "mean_absolute_difference_as_percent_of_the_mean_size": null, "mean_absolute_difference_in_changes_between_members_as_percent_of_their_mean_size": null}, "PBEsol against HSE06": {"on_each_member's_sign": {"agree": 0, "disagree": 0, "too_close_to_tell": 4}, "on_each_pair's_order": {"agree": 0, "disagree": 0, "too_close_to_tell": 6}, "mean_difference": 0.00025, "mean_absolute_difference_as_percent_of_the_mean_size": null, "mean_absolute_difference_in_changes_between_members_as_percent_of_their_mean_size": null}}}]}